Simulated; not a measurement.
{"material": "Fm-3m Cu(110) on Pnma GdScO₃(100)", "family": "metals on semiconductors and insulators", "design": {"substrate": "GdScO3", "film": "Cu", "fit": 1}, "method": "One abrupt interface between two stoichiometric slabs in vacuum, at 0 K, with the film strained to the substrate. Indices are on the axes of each space group's standard setting. Each crystal was relaxed beforehand in r²SCAN+rVV10 in VASP. The learned potential PET-MAD ranked its faces and endings, and with D3 chose the arrangement, and but for magnetic metals and some other magnets set the film's thinning and inner displacements and each slab's far face, which DFT holds as they are. r²SCAN+rVV10 in our DFT code (PAW, 480 eV, dipole correction) relaxed up to 6 Å on each side of the interface, and the same atoms of each slab alone, for up to three pairs of endings. The values are those of the pair with the highest work of separation less the cost of its two cuts, which is the potential's less what the bare slabs gain in DFT. Band edges are those of the unstrained bulk crystals in HSE06, plus any spin–orbit shift from r²SCAN in VASP, lined up by the atoms' potentials in each slab's middle, and followed to the interface along any field there.", "check_against_measurements": {"summary": "The barriers were compared with published measurements on 249 pairs, whatever face was measured and with a pair's two barriers related by its measured gap, and were 0.45 eV off for electrons and 0.53 for holes (root mean square), with the largest misses on wide gaps. Their differences between two substrates under one metal beat predicting none, though for electrons only narrowly without the gaps of over 5 eV, but those between two metals on one substrate didn't: they were 0.44 eV off against 0.38, though 70% of those measured at 0.2 eV or more had the right sign. The works were compared with those of 62 pairs, mostly from liquid drops on ceramics or glass and then raised by 28% (the median by which the solid metals' calculated surface energies exceed their liquids' measured surface tensions), and were 0.76 J/m² too high on average, most of all on nitrides, SiC and diamond, and their differences were worse than predicting none (1.04 against 0.54 J/m²). The dipole is unchecked. Where two metals' barriers were calculated to differ by 0.65 eV or more, the measured difference was typically a third of that, so a ranking of metals is the calculation's, and may not hold in real contacts. The 25 electron barriers that were calculated at 0.6 eV or less, with 1.5 eV or more for holes, were 0.5 eV too low on average. About a fifth of the library was added after this comparison: most of its magnets, ordered alloys and semimetals, every crystal of over 24 atoms, and those with Pr, Nd or a noble gas. Eleven electron barriers with those metals, seven of them Cr's, were then 0.77 eV off, or 0.43 without Cr on BN, which was 2.2 eV too low. Three more were stopped unfinished.", "properties": {"electron barrier": {"bar": "missed, with an error in a change of substrate of 0.63 eV, against a bar of 0.40 and 1.31 for predicting no change", "least_change_taken_as_resolved": "0.65 eV"}, "hole barrier": {"bar": "missed, with an error in a change of substrate of 0.80 eV, against a bar of 0.40 and 1.71 for predicting no change", "least_change_taken_as_resolved": "0.8 eV"}}, "failed": {"a barrier's change between two metals on one substrate": "an error of 0.44 eV, against a bar of 0.40 and 0.38 for predicting no change", "work of separation": "an error in a change of 1.04 J/m², against a bar of 0.45 and 0.54 for predicting no change"}}, "known_limit": "Against measurements of liquid metals on crystals with a gap, this method's works of separation did worse than predicting no change. They are those of ideal, clean faces, and can be many times the measured ones, above all on diamond, SiC and nitrides. Where our DFT code holds a lanthanide's 4f shell in the core, it uses pslibrary's PAW files with an added f projector. That projector was set by agreement with VASP, so a repeat in VASP isn't wholly independent.", "warnings": ["The 4f electrons of Gd are held in the core, as for a trivalent atom, by pslibrary's PAW files with an added f projector that was set by agreement with VASP.", "Nothing tests how far the two crystals would react in time, or whether this interface could be grown. Other faces, endings or oxygen contents can give very different values."], "substrate": {"formula": "GdScO3", "space_group": "Pnma", "lattice_lengths_A": [5.74, 7.91, 5.451], "face": "(100)", "cells_in_the_ending": 1, "outer_planes_before_relaxing": "O₂, GdO at 0.8 Å, Sc₂O at 1.2 Å, Gd at 1.5 Å", "on_the_relaxed_bare_face": "each element's outermost atom lies at a depth of 0.0 Å for O, 0.7 Å for Gd and 0.9 Å for Sc", "hse06_gap_eV": 6.28, "r2scan_rvv10_gap_without_spin_orbit_coupling_eV": 5.03, "spin_orbit_coupling_included": true, "bare_ionisation_energy_eV": 7.05, "bare_electron_affinity_eV": 0.76}, "film": {"formula": "Cu", "space_group": "Fm-3m", "lattice_lengths_A": [3.569, 3.569, 3.569], "face": "(110)", "cells_in_the_ending": 1, "outer_planes_before_relaxing": "Cu, Cu at 1.3 Å, Cu at 2.5 Å", "note": "The lattice lengths are the unstrained crystal's, and the bare levels the strained film's.", "bare_work_function_eV": 4.44}, "fit": "9 cells of Cu(110) on 2 of GdScO₃(100), with [1-1-4] along [010], in 86.2 Å² and 230 atoms; the film is strained by +4.5% and +1.8% in the plane and −1.9% along its normal", "values": {"electron_barrier_eV": 2.71, "hole_barrier_eV": 3.57, "work_of_separation_J_per_m2": 1.41, "shortest_distance_across_A": 1.93, "interface_dipole_eV": 0.96}, "standard_errors": {}, "definitions": {"electron_barrier_eV": "The substrate's conduction edge less the Fermi level.", "hole_barrier_eV": "The Fermi level less the substrate's valence edge.", "work_of_separation_J_per_m2": "The energy to part the interface into two relaxed slabs, with the film still strained.", "shortest_distance_across_A": "The shortest distance between an atom of the substrate and one of the film.", "interface_dipole_eV": "How far joining raises the film's levels against the substrate's, from where a common vacuum level puts them."}, "search": ["the learned potential PET-MAD, with D3's dispersion, relaxed 32 placings, and has a work of separation of 1.57 J/m² for this one", "GdScO₃ ends, before relaxing and in one cell of its face, in O₂, GdO at 0.8 Å, Sc₂O at 1.2 Å, Gd at 1.5 Å", "the potential has no spin, and was given Y in place of Gd"], "other_endings": [], "bonding": "shortest distance across 1.93 Å (Cu–O, the film's atom first); contacts within 1.17 times their covalent radii and 0.7 Å of both atoms' shortest: Cu–O 5.8 per nm² at 1.93–2.05 Å, Cu–Gd 3.5 per nm² at 2.78–3.49 Å, Cu–Sc 3.5 per nm² at 2.85–3.06 Å", "structure": {"cell_A": [[0.0, 7.91, 0.0], [-10.903, 0.0, 0.0], [0.0, 0.0, 44.8]], "symbols": "O O Gd O Sc Sc O Gd O O O O Gd O Sc Sc O Gd O O O O Gd O Sc Sc O Gd O O O O Gd O Sc Sc O Gd O O O O Gd O Sc Sc O Gd O O O O Gd O Sc Sc O Gd O O O O Gd O Sc Sc O Gd O O O O Gd O Sc Sc O Gd O O O O Gd O Sc Sc O Gd O O O O Gd O Sc Sc O Gd O O O O Gd O Sc Sc O Gd O O O O Gd O Sc Sc O Gd O O O O Gd O Sc Sc O Gd O O O O Gd O Sc Sc O Gd O O Cu Cu Cu Cu Cu Cu Cu Cu Cu Cu Cu Cu Cu Cu Cu Cu Cu Cu Cu Cu Cu Cu Cu Cu Cu Cu Cu Cu Cu Cu Cu Cu Cu Cu Cu Cu Cu Cu Cu Cu Cu Cu Cu Cu Cu Cu Cu Cu Cu Cu Cu Cu Cu Cu Cu Cu Cu Cu Cu Cu Cu Cu Cu Cu Cu Cu Cu Cu Cu Cu Cu Cu Cu Cu Cu Cu Cu Cu Cu Cu Cu Cu Cu Cu Cu Cu Cu Cu Cu Cu", "substrate_atoms": 140, "positions_from_the_learned_potential_A": [[-1.99, 3.82, 6.74], [-1.99, 0.14, 6.74], [-2.63, 5.93, 7.42], [-4.87, 1.98, 7.19], [-5.63, 0.12, 7.59], [-5.63, 3.84, 7.59], [-0.52, 5.93, 7.76], [-2.79, 1.98, 7.73], [-3.88, 4.5, 8.68], [-3.87, 7.36, 8.68], [-1.03, 3.44, 9.33], [-1.02, 0.51, 9.34], [-5.3, 5.93, 10.01], [-3.45, 1.98, 10.01], [-2.76, 0.02, 10.36], [-2.76, 3.94, 10.36], [-2.05, 5.93, 10.6], [-0.11, 1.98, 10.75], [-4.39, 4.5, 11.51], [-4.38, 7.37, 11.51], [-1.68, 3.44, 12.1], [-1.68, 0.51, 12.1], [-2.83, 5.93, 12.86], [-4.77, 1.98, 12.92], [-5.45, 0.0, 13.22], [-5.45, 3.95, 13.22], [-0.68, 5.93, 13.52], [-2.63, 1.98, 13.58], [-3.77, 4.47, 14.33], [-3.77, 7.4, 14.33], [-1.04, 3.44, 14.97], [-1.04, 0.51, 14.97], [-5.35, 5.93, 15.73], [-3.41, 1.98, 15.79], [-2.73, 0.0, 16.09], [-2.73, 3.95, 16.09], [-2.05, 5.93, 16.39], [-0.1, 1.98, 16.45], [-4.41, 4.47, 17.2], [-4.41, 7.4, 17.2], [-1.68, 3.44, 17.84], [-1.68, 0.51, 17.84], [-2.83, 5.93, 18.6], [-4.77, 1.98, 18.66], [-5.45, 0.0, 18.96], [-5.45, 3.95, 18.96], [-0.68, 5.93, 19.26], [-2.63, 1.98, 19.32], [-3.77, 4.47, 20.07], [-3.77, 7.4, 20.07], [-1.06, 3.41, 20.68], [-1.08, 0.53, 20.68], [-5.33, 5.92, 21.43], [-3.43, 1.97, 21.54], [-2.73, 0.01, 21.79], [-2.72, 3.96, 21.8], [-2.04, 5.93, 22.11], [-0.13, 1.95, 22.13], [-4.47, 4.44, 22.89], [-4.41, 7.34, 22.94], [-1.6, 3.39, 23.48], [-1.65, 0.51, 23.53], [-2.72, 6.04, 24.3], [-4.82, 2.01, 24.4], [-5.35, 7.86, 24.66], [-5.34, 4.02, 24.69], [-0.64, 5.92, 24.89], [-2.71, 2.04, 24.87], [-3.46, 4.28, 25.44], [-3.48, 7.78, 25.51], [-7.44, 3.82, 6.74], [-7.44, 0.14, 6.74], [-8.08, 5.93, 7.42], [-10.33, 1.98, 7.19], [-0.18, 0.12, 7.59], [-0.18, 3.84, 7.59], [-5.97, 5.93, 7.76], [-8.24, 1.98, 7.73], [-9.33, 4.5, 8.68], [-9.33, 7.36, 8.68], [-6.48, 3.44, 9.33], [-6.48, 0.51, 9.34], [-10.75, 5.93, 10.01], [-8.9, 1.98, 10.01], [-8.21, 0.02, 10.36], [-8.21, 3.94, 10.36], [-7.5, 5.93, 10.6], [-5.56, 1.98, 10.75], [-9.84, 4.5, 11.51], [-9.84, 7.37, 11.51], [-7.14, 3.44, 12.1], [-7.14, 0.51, 12.1], [-8.28, 5.93, 12.86], [-10.22, 1.98, 12.92], [0.0, 0.0, 13.22], [0.0, 3.95, 13.22], [-6.13, 5.93, 13.52], [-8.08, 1.98, 13.58], [-9.22, 4.47, 14.33], [-9.22, 7.4, 14.33], [-6.49, 3.44, 14.97], [-6.49, 0.51, 14.97], [-10.8, 5.93, 15.73], [-8.86, 1.98, 15.79], [-8.18, 0.0, 16.09], [-8.18, 3.95, 16.09], [-7.5, 5.93, 16.39], [-5.55, 1.98, 16.45], [-9.86, 4.47, 17.2], [-9.86, 7.4, 17.2], [-7.14, 3.44, 17.84], [-7.14, 0.51, 17.84], [-8.28, 5.93, 18.6], [-10.22, 1.98, 18.66], [0.0, 0.0, 18.96], [0.0, 3.95, 18.96], [-6.13, 5.93, 19.26], [-8.08, 1.98, 19.32], [-9.22, 4.47, 20.07], [-9.22, 7.4, 20.07], [-6.5, 3.44, 20.7], [-6.5, 0.55, 20.7], [-10.81, 5.94, 21.41], [-8.84, 1.99, 21.55], [-8.14, 7.89, 21.81], [-8.16, 3.96, 21.79], [-7.44, 5.94, 22.16], [-5.58, 2.01, 22.18], [-9.85, 4.51, 22.87], [-9.9, 7.43, 22.8], [-7.08, 3.47, 23.59], [-7.0, 0.58, 23.52], [-8.17, 5.79, 24.33], [-10.36, 1.94, 24.33], [-10.81, 7.79, 24.55], [-10.85, 4.03, 24.56], [-6.09, 5.94, 25.09], [-8.26, 1.93, 24.82], [-9.05, 4.08, 25.48], [-8.94, 7.58, 25.37], [-0.8, 2.02, 38.06], [-0.19, 7.74, 36.99], [-0.8, 2.03, 35.69], [-0.19, 7.74, 34.49], [-0.8, 2.03, 33.27], [-0.19, 7.74, 32.08], [-0.8, 2.02, 30.79], [-0.17, 7.75, 29.69], [-0.79, 2.02, 28.17], [-0.28, 7.71, 27.37], [-3.22, 2.9, 38.06], [-2.61, 0.71, 36.99], [-3.22, 2.91, 35.69], [-2.62, 0.71, 34.49], [-3.22, 2.91, 33.27], [-2.61, 0.72, 32.03], [-3.22, 2.9, 30.81], [-2.58, 0.68, 29.58], [-3.16, 2.78, 28.32], [-2.67, 0.48, 27.2], [-2.01, 6.42, 38.06], [-1.4, 4.22, 36.99], [-2.01, 6.42, 35.69], [-1.4, 4.23, 34.49], [-2.01, 6.42, 33.27], [-1.41, 4.21, 32.04], [-2.0, 6.42, 30.86], [-1.4, 4.19, 29.62], [-2.0, 6.34, 28.43], [-1.31, 4.22, 27.22], [-5.64, 3.78, 38.06], [-5.04, 1.58, 36.99], [-5.64, 3.78, 35.69], [-5.04, 1.59, 34.49], [-5.65, 3.79, 33.27], [-5.04, 1.59, 32.04], [-5.64, 3.78, 30.83], [-5.02, 1.57, 29.6], [-5.59, 3.82, 28.36], [-5.09, 1.61, 27.21], [-4.43, 7.3, 38.06], [-3.83, 5.1, 36.99], [-4.43, 7.3, 35.69], [-3.83, 5.1, 34.49], [-4.44, 7.3, 33.27], [-3.83, 5.1, 32.04], [-4.42, 7.3, 30.83], [-3.82, 5.09, 29.61], [-4.46, 7.23, 28.38], [-3.73, 4.97, 27.23], [-8.07, 4.66, 38.06], [-7.46, 2.46, 36.99], [-8.06, 4.66, 35.69], [-7.46, 2.47, 34.49], [-8.07, 4.67, 33.27], [-7.46, 2.47, 32.08], [-8.07, 4.67, 30.84], [-7.47, 2.49, 29.7], [-8.02, 4.74, 28.39], [-7.33, 2.52, 27.36], [-6.86, 0.26, 38.06], [-6.25, 5.98, 36.99], [-6.85, 0.27, 35.69], [-6.25, 5.98, 34.49], [-6.86, 0.27, 33.27], [-6.25, 5.99, 32.02], [-6.85, 0.27, 30.8], [-6.25, 5.99, 29.55], [-6.84, 0.26, 28.29], [-6.24, 5.96, 27.11], [-10.49, 5.54, 38.06], [-9.88, 3.34, 36.99], [-10.49, 5.54, 35.69], [-9.88, 3.35, 34.49], [-10.49, 5.54, 33.27], [-9.89, 3.34, 32.03], [-10.49, 5.53, 30.84], [-9.89, 3.34, 29.57], [-10.47, 5.55, 28.4], [-9.75, 3.44, 27.19], [-9.28, 1.14, 38.06], [-8.67, 6.86, 36.99], [-9.28, 1.15, 35.69], [-8.67, 6.86, 34.49], [-9.28, 1.15, 33.27], [-8.67, 6.86, 32.03], [-9.27, 1.15, 30.83], [-8.66, 6.89, 29.57], [-9.28, 1.23, 28.34], [-8.76, 7.0, 27.2]], "relaxed_positions_A": [[-1.99, 3.82, 6.74], [-1.99, 0.14, 6.74], [-2.63, 5.93, 7.42], [-4.87, 1.98, 7.19], [-5.63, 0.12, 7.59], [-5.63, 3.84, 7.59], [-0.52, 5.93, 7.76], [-2.79, 1.98, 7.73], [-3.88, 4.5, 8.68], [-3.87, 7.36, 8.68], [-1.03, 3.44, 9.33], [-1.02, 0.51, 9.34], [-5.3, 5.93, 10.01], [-3.45, 1.98, 10.01], [-2.76, 0.02, 10.36], [-2.76, 3.94, 10.36], [-2.05, 5.93, 10.6], [-0.11, 1.98, 10.75], [-4.39, 4.5, 11.51], [-4.38, 7.37, 11.51], [-1.68, 3.44, 12.1], [-1.68, 0.51, 12.1], [-2.83, 5.93, 12.86], [-4.77, 1.98, 12.92], [-5.45, 0.0, 13.22], [-5.45, 3.95, 13.22], [-0.68, 5.93, 13.52], [-2.63, 1.98, 13.58], [-3.77, 4.47, 14.33], [-3.77, 7.4, 14.33], [-1.04, 3.44, 14.97], [-1.04, 0.51, 14.97], [-5.35, 5.93, 15.73], [-3.41, 1.98, 15.79], [-2.73, 0.0, 16.09], [-2.73, 3.95, 16.09], [-2.05, 5.93, 16.39], [-0.1, 1.98, 16.45], [-4.41, 4.47, 17.2], [-4.41, 7.4, 17.2], [-1.68, 3.44, 17.84], [-1.68, 0.51, 17.84], [-2.83, 5.93, 18.6], [-4.77, 1.98, 18.66], [-5.45, 0.0, 18.96], [-5.45, 3.95, 18.96], [-0.68, 5.93, 19.26], [-2.63, 1.98, 19.32], [-3.77, 4.47, 20.07], [-3.77, 7.4, 20.07], [-1.06, 3.44, 20.68], [-1.07, 0.51, 20.68], [-5.32, 5.93, 21.45], [-3.41, 1.98, 21.56], [-2.72, 0.02, 21.82], [-2.72, 3.96, 21.82], [-2.08, 5.94, 22.09], [-0.11, 1.96, 22.16], [-4.44, 4.44, 22.93], [-4.4, 7.39, 22.96], [-1.61, 3.43, 23.5], [-1.63, 0.51, 23.53], [-2.73, 6.02, 24.32], [-4.84, 2.01, 24.45], [-5.34, 7.88, 24.72], [-5.35, 4.01, 24.74], [-0.61, 5.93, 24.84], [-2.7, 2.05, 24.94], [-3.49, 4.28, 25.51], [-3.47, 7.8, 25.53], [-7.44, 3.82, 6.74], [-7.44, 0.14, 6.74], [-8.08, 5.93, 7.42], [-10.33, 1.98, 7.19], [-0.18, 0.12, 7.59], [-0.18, 3.84, 7.59], [-5.97, 5.93, 7.76], [-8.24, 1.98, 7.73], [-9.33, 4.5, 8.68], [-9.33, 7.36, 8.68], [-6.48, 3.44, 9.33], [-6.48, 0.51, 9.34], [-10.75, 5.93, 10.01], [-8.9, 1.98, 10.01], [-8.21, 0.02, 10.36], [-8.21, 3.94, 10.36], [-7.5, 5.93, 10.6], [-5.56, 1.98, 10.75], [-9.84, 4.5, 11.51], [-9.84, 7.37, 11.51], [-7.14, 3.44, 12.1], [-7.14, 0.51, 12.1], [-8.28, 5.93, 12.86], [-10.22, 1.98, 12.92], [0.0, 0.0, 13.22], [0.0, 3.95, 13.22], [-6.13, 5.93, 13.52], [-8.08, 1.98, 13.58], [-9.22, 4.47, 14.33], [-9.22, 7.4, 14.33], [-6.49, 3.44, 14.97], [-6.49, 0.51, 14.97], [-10.8, 5.93, 15.73], [-8.86, 1.98, 15.79], [-8.18, 0.0, 16.09], [-8.18, 3.95, 16.09], [-7.5, 5.93, 16.39], [-5.55, 1.98, 16.45], [-9.86, 4.47, 17.2], [-9.86, 7.4, 17.2], [-7.14, 3.44, 17.84], [-7.14, 0.51, 17.84], [-8.28, 5.93, 18.6], [-10.22, 1.98, 18.66], [0.0, 0.0, 18.96], [0.0, 3.95, 18.96], [-6.13, 5.93, 19.26], [-8.08, 1.98, 19.32], [-9.22, 4.47, 20.07], [-9.22, 7.4, 20.07], [-6.5, 3.45, 20.7], [-6.49, 0.52, 20.69], [-10.81, 5.93, 21.45], [-8.81, 1.98, 21.59], [-8.13, 7.9, 21.83], [-8.15, 3.96, 21.81], [-7.46, 5.93, 22.15], [-5.58, 2.0, 22.22], [-9.84, 4.46, 22.9], [-9.87, 7.44, 22.85], [-7.07, 3.48, 23.6], [-7.0, 0.53, 23.55], [-8.19, 5.81, 24.36], [-10.39, 1.95, 24.39], [-10.81, 7.81, 24.6], [-10.84, 4.02, 24.62], [-6.07, 5.95, 25.13], [-8.26, 1.92, 24.89], [-9.05, 4.07, 25.53], [-8.96, 7.59, 25.45], [-0.8, 2.0, 38.17], [-0.19, 7.72, 37.1], [-0.79, 2.01, 35.8], [-0.19, 7.72, 34.6], [-0.8, 2.01, 33.38], [-0.2, 7.73, 32.16], [-0.8, 2.01, 30.87], [-0.18, 7.73, 29.76], [-0.81, 2.01, 28.23], [-0.29, 7.71, 27.43], [-3.22, 2.88, 38.17], [-2.61, 0.69, 37.1], [-3.22, 2.89, 35.8], [-2.61, 0.69, 34.6], [-3.22, 2.89, 33.38], [-2.61, 0.7, 32.12], [-3.22, 2.88, 30.9], [-2.6, 0.66, 29.66], [-3.19, 2.77, 28.4], [-2.7, 0.45, 27.27], [-2.01, 6.4, 38.17], [-1.4, 4.2, 37.1], [-2.0, 6.4, 35.8], [-1.4, 4.21, 34.6], [-2.01, 6.41, 33.38], [-1.4, 4.2, 32.14], [-2.01, 6.4, 30.94], [-1.41, 4.18, 29.7], [-2.01, 6.32, 28.5], [-1.32, 4.19, 27.32], [-5.64, 3.76, 38.17], [-5.04, 1.57, 37.1], [-5.64, 3.77, 35.8], [-5.04, 1.57, 34.6], [-5.64, 3.77, 33.38], [-5.04, 1.57, 32.14], [-5.64, 3.77, 30.91], [-5.03, 1.56, 29.7], [-5.6, 3.81, 28.43], [-5.12, 1.58, 27.31], [-4.43, 7.28, 38.17], [-3.82, 5.08, 37.1], [-4.43, 7.28, 35.8], [-3.83, 5.09, 34.6], [-4.43, 7.28, 33.38], [-3.83, 5.08, 32.14], [-4.43, 7.28, 30.92], [-3.82, 5.06, 29.69], [-4.49, 7.21, 28.45], [-3.74, 4.96, 27.31], [-8.07, 4.64, 38.17], [-7.46, 2.45, 37.1], [-8.06, 4.65, 35.8], [-7.46, 2.45, 34.6], [-8.07, 4.65, 33.38], [-7.46, 2.45, 32.17], [-8.07, 4.66, 30.92], [-7.48, 2.48, 29.78], [-8.03, 4.74, 28.44], [-7.35, 2.51, 27.45], [-6.85, 0.25, 38.17], [-6.25, 5.96, 37.1], [-6.85, 0.25, 35.8], [-6.25, 5.97, 34.6], [-6.86, 0.25, 33.38], [-6.25, 5.97, 32.12], [-6.86, 0.26, 30.89], [-6.26, 5.97, 29.63], [-6.86, 0.24, 28.37], [-6.24, 5.95, 27.17], [-10.49, 5.52, 38.17], [-9.88, 3.32, 37.1], [-10.48, 5.52, 35.8], [-9.88, 3.33, 34.6], [-10.49, 5.53, 33.38], [-9.89, 3.33, 32.12], [-10.49, 5.52, 30.93], [-9.9, 3.34, 29.65], [-10.48, 5.55, 28.47], [-9.78, 3.45, 27.25], [-9.28, 1.13, 38.17], [-8.67, 6.84, 37.1], [-9.27, 1.13, 35.8], [-8.67, 6.84, 34.6], [-9.28, 1.13, 33.38], [-8.67, 6.85, 32.13], [-9.28, 1.14, 30.92], [-8.67, 6.88, 29.66], [-9.29, 1.23, 28.43], [-8.77, 6.99, 27.27]], "largest_force_eV_per_A": 0.023}, "run_times": ["structure search with the learned potential PET-MAD and D3 (230 atoms): 415 s on 16 vCPUs (AMD EPYC).", "r²SCAN+rVV10 potentials and edges of a bulk crystal in our DFT code (20 atoms): 10 s on 16 vCPUs (AMD EPYC).", "HSE06 band edges of a bulk crystal in our DFT code (20 atoms): 62 s on 60 vCPUs (AMD EPYC).", "r²SCAN+rVV10 relaxation of a slab in our DFT code, 3 runs (140 to 230 atoms): 525 to 7,985 s each on 16 vCPUs (Intel Xeon).", "r²SCAN+rVV10 single point of a slab in our DFT code (230 atoms): 1,804 s on 60 vCPUs (AMD EPYC).", "r²SCAN+rVV10 single point of a slab in our DFT code (140 atoms): 498 s on 16 vCPUs (AMD EPYC).", "r²SCAN+rVV10 relaxation of a slab in our DFT code (90 atoms): 105 s on 16 vCPUs (Intel Xeon).", "r²SCAN+rVV10 single point of a slab in our DFT code (90 atoms): 103 s on 16 vCPUs (Intel Xeon)."]}